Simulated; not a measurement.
{"series": "Clusters of 5 atoms on bare MgO(100)", "what_changes": "the metal", "about": "These values are gathered from the members' own records, and the series may have further members that aren't given here. A pair of members is compared in the methods that have both. The methods disagree on it if two put it in opposite orders, each by more than any stated margin, and it's otherwise too close to tell if one is within that margin. Signs are counted likewise. A percentage is null where the mean size is within the margin. Agreement between methods doesn't show that they're right.", "quantities": [{"quantity": "heaped less flat, for the whole cluster (positive if flat is lower), in eV", "methods_and_checks": ["Slab DFT in our DFT code, on the lowest flat and heaped clusters that a search with learned potentials and DFT found. Each semilocal method relaxed those, and any hybrid's or VASP's values are single points. A positive binding is a gain. One that breaks or much stretches a bond of the slab counts as reacted, and is used only where no other was found, or where most clusters react. A cluster is heaped if an atom sits on top of others, or stands over 1.2 Å above one and clearly further from the slab, so an upright one counts. Any other is called flat, and can be tilted, puckered or even three-dimensional. Either may be a saddle. This method missed our own marks against measurements. In r²SCAN+rVV10, dimers' binding on metals had a median error of 47% (0.09 eV; always guessing the measured median gives 34%), too strong in 6 of 14, with the right sign in 10 of 11 changes over 0.1 eV. Lone atoms' binding, nearly all on metals, had a median error of 26% (0.53 eV; always guessing the measured median gives 15%), too strong in 21 of 26, with the right sign in 48 of 62 changes over 0.1 eV. Whether the flat cluster of six is the lower gave the observed wetting in 50 of 59 pairs, and wrongly said 'wets' in 9 and 'does not wet' in 0, while guessing that metals alone are wetted gets 50. No nitride, silica or passivated face was among these. The search can miss a form's lowest cluster, and the slab, its mesh or a sheet's cell can be too small. A search of twice the effort from another seed, on 25 random pairs whose surface mostly stays intact, ended over 0.1 eV lower for 8 of 129 structures and as much higher for 1 (by at most 1.2 eV, or 11% of that one's binding against free atoms). It found 6 forms that the first hadn't, and missed 3. With a denser mesh (and a metal one layer thicker) or a wider sheet, the binding per atom of 12 clusters of four against free atoms moved by at most 0.09 eV (2%). Heaped less flat moved by at most 0.11 eV (10% of its mean size), but for one case whose new search missed the lowest heap, by 2.0 eV."], "members": [{"member": "Ag", "r²SCAN+rVV10": 0.1, "PBEsol": -0.07, "rev-vdW-DF2": 0.02}, {"member": "Al", "note": "Its own record lists doubts.", "r²SCAN+rVV10": -0.34, "PBEsol": -0.43, "rev-vdW-DF2": -0.27}, {"member": "Au", "note": "Its flat form's atoms differ in height by 1.0 Å, so that form isn't a level layer. Its own record lists doubts.", "r²SCAN+rVV10": -0.21, "PBEsol": -0.36, "rev-vdW-DF2": -0.23}, {"member": "Bi", "note": "Its flat form's atoms differ in height by 0.9 Å, so that form isn't a level layer.", "r²SCAN+rVV10": -0.68, "PBEsol": -0.76, "rev-vdW-DF2": -0.65}, {"member": "Co", "note": "Its flat form's atoms differ in height by 1.0 Å, so that form isn't a level layer. Its own record lists doubts.", "r²SCAN+rVV10": -1.26, "PBEsol": -1.08}, {"member": "Cu", "note": "Its flat form's atoms differ in height by 1.1 Å, so that form isn't a level layer.", "r²SCAN+rVV10": -0.64, "PBEsol": -0.65, "rev-vdW-DF2": -0.44}, {"member": "Fe", "note": "Its flat form's atoms differ in height by 1.2 Å, so that form isn't a level layer. Its own record lists doubts.", "r²SCAN+rVV10": -1.45, "PBEsol": -1.74, "rev-vdW-DF2": -1.57}, {"member": "In", "r²SCAN+rVV10": 0.16, "PBEsol": 0.01, "rev-vdW-DF2": 0.1}, {"member": "Ir", "note": "Its flat form's atoms differ in height by 1.1 Å, so that form isn't a level layer. Its own record lists doubts.", "r²SCAN+rVV10": -1.66, "PBEsol": -1.88, "rev-vdW-DF2": -1.42}, {"member": "Mg", "note": "Its own record lists doubts.", "r²SCAN+rVV10": 0.02, "PBEsol": -0.24, "rev-vdW-DF2": -0.31}, {"member": "Mn", "note": "Its own record lists doubts.", "r²SCAN+rVV10": -0.86}, {"member": "Mo", "note": "Its flat form's atoms differ in height by 1.0 Å, so that form isn't a level layer. Its own record lists doubts.", "r²SCAN+rVV10": -1.01, "PBEsol": -0.92, "rev-vdW-DF2": -0.79}, {"member": "Nb", "note": "Its flat form's atoms differ in height by 1.0 Å, so that form isn't a level layer. Its own record lists doubts.", "r²SCAN+rVV10": -0.87, "PBEsol": -1.07, "rev-vdW-DF2": -0.99}, {"member": "Ni", "note": "Its flat form's atoms differ in height by 1.1 Å, so that form isn't a level layer. Its own record lists doubts.", "r²SCAN+rVV10": -0.89, "PBEsol": -1.53, "rev-vdW-DF2": -1.31}, {"member": "Pt", "note": "Its own record lists doubts.", "r²SCAN+rVV10": -2.37, "PBEsol": -2.38, "rev-vdW-DF2": -2.1}, {"member": "Re", "note": "Its flat form's atoms differ in height by 1.1 Å, so that form isn't a level layer. Its own record lists doubts.", "r²SCAN+rVV10": -1.23, "PBEsol": -0.94, "rev-vdW-DF2": -0.87}, {"member": "Rh", "note": "Its flat form's atoms differ in height by 1.0 Å, so that form isn't a level layer.", "r²SCAN+rVV10": -1.67, "PBEsol": -1.85, "rev-vdW-DF2": -1.69}, {"member": "Ru", "note": "Its flat form's atoms differ in height by 1.2 Å, so that form isn't a level layer. Its own record lists doubts.", "r²SCAN+rVV10": -1.97, "PBEsol": -1.75, "rev-vdW-DF2": -1.55}, {"member": "Sb", "note": "Its flat form's atoms differ in height by 1.0 Å, so that form isn't a level layer. Its own record lists doubts.", "r²SCAN+rVV10": -0.46, "PBEsol": -0.53, "rev-vdW-DF2": -0.46}, {"member": "Sn", "note": "Its flat form's atoms differ in height by 1.2 Å, so that form isn't a level layer. Its own record lists doubts.", "r²SCAN+rVV10": -0.18, "PBEsol": -0.26, "rev-vdW-DF2": -0.24}, {"member": "Ta", "note": "Its flat form's atoms differ in height by 1.1 Å, so that form isn't a level layer. Its own record lists doubts.", "r²SCAN+rVV10": -2.37, "PBEsol": -2.46, "rev-vdW-DF2": -2.36}, {"member": "Ti", "r²SCAN+rVV10": -0.96, "PBEsol": -1.32, "rev-vdW-DF2": -1.26}, {"member": "W", "note": "Its flat form's atoms differ in height by 1.1 Å, so that form isn't a level layer. Its own record lists doubts.", "r²SCAN+rVV10": -2.19, "PBEsol": -2.3, "rev-vdW-DF2": -2.32}, {"member": "Zn", "note": "Its own record lists doubts.", "r²SCAN+rVV10": -0.14, "PBEsol": -0.25, "rev-vdW-DF2": -0.15}], "agreement": {"margin": 0.05, "all methods": {"on_each_member's_sign": {"agree": 20, "disagree": 1, "too_close_to_tell": 2}, "on_each_pair's_order": {"agree": 222, "disagree": 15, "too_close_to_tell": 16}}, "PBEsol against r²SCAN+rVV10": {"on_each_member's_sign": {"agree": 20, "disagree": 1, "too_close_to_tell": 2}, "on_each_pair's_order": {"agree": 230, "disagree": 10, "too_close_to_tell": 13}, "mean_difference": -0.108, "mean_absolute_difference_as_percent_of_the_mean_size": 17.7, "mean_absolute_difference_in_changes_between_members_as_percent_of_their_mean_size": 22.9}, "rev-vdW-DF2 against r²SCAN+rVV10": {"on_each_member's_sign": {"agree": 20, "disagree": 0, "too_close_to_tell": 2}, "on_each_pair's_order": {"agree": 206, "disagree": 11, "too_close_to_tell": 14}, "mean_difference": 0.00682, "mean_absolute_difference_as_percent_of_the_mean_size": 16.2, "mean_absolute_difference_in_changes_between_members_as_percent_of_their_mean_size": 25.8}}}, {"quantity": "binding per atom, against lone adatoms, in eV", "methods_and_checks": ["Slab DFT in our DFT code, on the lowest flat and heaped clusters that a search with learned potentials and DFT found. Each semilocal method relaxed those, and any hybrid's or VASP's values are single points. A positive binding is a gain. One that breaks or much stretches a bond of the slab counts as reacted, and is used only where no other was found, or where most clusters react. A cluster is heaped if an atom sits on top of others, or stands over 1.2 Å above one and clearly further from the slab, so an upright one counts. Any other is called flat, and can be tilted, puckered or even three-dimensional. Either may be a saddle. This method missed our own marks against measurements. In r²SCAN+rVV10, dimers' binding on metals had a median error of 47% (0.09 eV; always guessing the measured median gives 34%), too strong in 6 of 14, with the right sign in 10 of 11 changes over 0.1 eV. Lone atoms' binding, nearly all on metals, had a median error of 26% (0.53 eV; always guessing the measured median gives 15%), too strong in 21 of 26, with the right sign in 48 of 62 changes over 0.1 eV. Whether the flat cluster of six is the lower gave the observed wetting in 50 of 59 pairs, and wrongly said 'wets' in 9 and 'does not wet' in 0, while guessing that metals alone are wetted gets 50. No nitride, silica or passivated face was among these. The search can miss a form's lowest cluster, and the slab, its mesh or a sheet's cell can be too small. A search of twice the effort from another seed, on 25 random pairs whose surface mostly stays intact, ended over 0.1 eV lower for 8 of 129 structures and as much higher for 1 (by at most 1.2 eV, or 11% of that one's binding against free atoms). It found 6 forms that the first hadn't, and missed 3. With a denser mesh (and a metal one layer thicker) or a wider sheet, the binding per atom of 12 clusters of four against free atoms moved by at most 0.09 eV (2%). Heaped less flat moved by at most 0.11 eV (10% of its mean size), but for one case whose new search missed the lowest heap, by 2.0 eV."], "members": [{"member": "Ag", "r²SCAN+rVV10": 1.05, "PBEsol": 1.14, "rev-vdW-DF2": 1.01}, {"member": "Al", "note": "Its own record lists doubts.", "r²SCAN+rVV10": 1.15, "PBEsol": 1.28, "rev-vdW-DF2": 1.09}, {"member": "Au", "note": "Its flat form's atoms differ in height by 1.0 Å, so that form isn't a level layer. Its own record lists doubts.", "r²SCAN+rVV10": 1.06, "PBEsol": 1.22, "rev-vdW-DF2": 1.06}, {"member": "Bi", "note": "Its flat form's atoms differ in height by 0.9 Å, so that form isn't a level layer.", "r²SCAN+rVV10": 1.63, "PBEsol": 1.82, "rev-vdW-DF2": 1.74}, {"member": "Co", "note": "Its flat form's atoms differ in height by 1.0 Å, so that form isn't a level layer. Its own record lists doubts.", "r²SCAN+rVV10": 1.23, "PBEsol": 1.9, "rev-vdW-DF2": 1.64}, {"member": "Cu", "note": "Its flat form's atoms differ in height by 1.1 Å, so that form isn't a level layer.", "r²SCAN+rVV10": 1.15, "PBEsol": 1.27, "rev-vdW-DF2": 1.12}, {"member": "Fe", "note": "Its flat form's atoms differ in height by 1.2 Å, so that form isn't a level layer. Its own record lists doubts.", "r²SCAN+rVV10": 1.11, "PBEsol": 1.78, "rev-vdW-DF2": 1.53}, {"member": "In", "r²SCAN+rVV10": 1.04, "PBEsol": 1.14, "rev-vdW-DF2": 1.01}, {"member": "Ir", "note": "Its flat form's atoms differ in height by 1.1 Å, so that form isn't a level layer. Its own record lists doubts.", "r²SCAN+rVV10": 2.5, "PBEsol": 2.88, "rev-vdW-DF2": 2.59}, {"member": "Mg", "note": "Its own record lists doubts.", "r²SCAN+rVV10": 0.28, "PBEsol": 0.3, "rev-vdW-DF2": 0.19}, {"member": "Mn", "note": "Its own record lists doubts.", "r²SCAN+rVV10": 0.87, "PBEsol": 1.22, "rev-vdW-DF2": 1.0}, {"member": "Mo", "note": "Its flat form's atoms differ in height by 1.0 Å, so that form isn't a level layer. Its own record lists doubts.", "r²SCAN+rVV10": 2.36, "PBEsol": 3.55, "rev-vdW-DF2": 3.28}, {"member": "Nb", "note": "Its flat form's atoms differ in height by 1.0 Å, so that form isn't a level layer. Its own record lists doubts.", "r²SCAN+rVV10": 2.52, "PBEsol": 3.38, "rev-vdW-DF2": 3.17}, {"member": "Ni", "note": "Its flat form's atoms differ in height by 1.1 Å, so that form isn't a level layer. Its own record lists doubts.", "r²SCAN+rVV10": 1.44, "PBEsol": 1.47, "rev-vdW-DF2": 1.3}, {"member": "Pt", "note": "Its own record lists doubts.", "r²SCAN+rVV10": 1.39, "PBEsol": 1.51, "rev-vdW-DF2": 1.36}, {"member": "Re", "note": "Its flat form's atoms differ in height by 1.1 Å, so that form isn't a level layer. Its own record lists doubts.", "r²SCAN+rVV10": 3.23, "PBEsol": 3.88, "rev-vdW-DF2": 3.6}, {"member": "Rh", "note": "Its flat form's atoms differ in height by 1.0 Å, so that form isn't a level layer.", "r²SCAN+rVV10": 1.94, "PBEsol": 2.24, "rev-vdW-DF2": 2.06}, {"member": "Ru", "note": "Its flat form's atoms differ in height by 1.2 Å, so that form isn't a level layer. Its own record lists doubts.", "r²SCAN+rVV10": 2.42, "PBEsol": 2.99, "rev-vdW-DF2": 2.75}, {"member": "Sb", "note": "Its flat form's atoms differ in height by 1.0 Å, so that form isn't a level layer. Its own record lists doubts.", "r²SCAN+rVV10": 1.62, "PBEsol": 1.79, "rev-vdW-DF2": 1.72}, {"member": "Sn", "note": "Its flat form's atoms differ in height by 1.2 Å, so that form isn't a level layer. Its own record lists doubts.", "r²SCAN+rVV10": 1.26, "PBEsol": 1.52, "rev-vdW-DF2": 1.41}, {"member": "Ta", "note": "Its flat form's atoms differ in height by 1.1 Å, so that form isn't a level layer. Its own record lists doubts.", "r²SCAN+rVV10": 3.4, "PBEsol": 3.84, "rev-vdW-DF2": 3.57}, {"member": "Ti", "r²SCAN+rVV10": 1.42, "PBEsol": 1.97, "rev-vdW-DF2": 1.74}, {"member": "W", "note": "Its flat form's atoms differ in height by 1.1 Å, so that form isn't a level layer. Its own record lists doubts.", "r²SCAN+rVV10": 3.34, "PBEsol": 3.97, "rev-vdW-DF2": 3.68}, {"member": "Zn", "note": "Its own record lists doubts.", "r²SCAN+rVV10": 0.32, "PBEsol": 0.36, "rev-vdW-DF2": 0.16}], "agreement": {"margin": 0.04, "all methods": {"on_each_member's_sign": {"agree": 24, "disagree": 0}, "on_each_pair's_order": {"agree": 240, "disagree": 19, "too_close_to_tell": 17}}, "PBEsol against r²SCAN+rVV10": {"on_each_member's_sign": {"agree": 24, "disagree": 0}, "on_each_pair's_order": {"agree": 241, "disagree": 17, "too_close_to_tell": 18}, "mean_difference": 0.362, "mean_absolute_difference_as_percent_of_the_mean_size": 21.9, "mean_absolute_difference_in_changes_between_members_as_percent_of_their_mean_size": 34.4}, "rev-vdW-DF2 against r²SCAN+rVV10": {"on_each_member's_sign": {"agree": 24, "disagree": 0}, "on_each_pair's_order": {"agree": 245, "disagree": 13, "too_close_to_tell": 18}, "mean_difference": 0.169, "mean_absolute_difference_as_percent_of_the_mean_size": 13.1, "mean_absolute_difference_in_changes_between_members_as_percent_of_their_mean_size": 29.0}}}, {"quantity": "energy per atom over the bulk metal, in eV", "methods_and_checks": ["Slab DFT in our DFT code, on the lowest flat and heaped clusters that a search with learned potentials and DFT found. Each semilocal method relaxed those, and any hybrid's or VASP's values are single points. A positive binding is a gain. One that breaks or much stretches a bond of the slab counts as reacted, and is used only where no other was found, or where most clusters react. A cluster is heaped if an atom sits on top of others, or stands over 1.2 Å above one and clearly further from the slab, so an upright one counts. Any other is called flat, and can be tilted, puckered or even three-dimensional. Either may be a saddle. This method missed our own marks against measurements. In r²SCAN+rVV10, dimers' binding on metals had a median error of 47% (0.09 eV; always guessing the measured median gives 34%), too strong in 6 of 14, with the right sign in 10 of 11 changes over 0.1 eV. Lone atoms' binding, nearly all on metals, had a median error of 26% (0.53 eV; always guessing the measured median gives 15%), too strong in 21 of 26, with the right sign in 48 of 62 changes over 0.1 eV. Whether the flat cluster of six is the lower gave the observed wetting in 50 of 59 pairs, and wrongly said 'wets' in 9 and 'does not wet' in 0, while guessing that metals alone are wetted gets 50. No nitride, silica or passivated face was among these. The search can miss a form's lowest cluster, and the slab, its mesh or a sheet's cell can be too small. A search of twice the effort from another seed, on 25 random pairs whose surface mostly stays intact, ended over 0.1 eV lower for 8 of 129 structures and as much higher for 1 (by at most 1.2 eV, or 11% of that one's binding against free atoms). It found 6 forms that the first hadn't, and missed 3. With a denser mesh (and a metal one layer thicker) or a wider sheet, the binding per atom of 12 clusters of four against free atoms moved by at most 0.09 eV (2%). Heaped less flat moved by at most 0.11 eV (10% of its mean size), but for one case whose new search missed the lowest heap, by 2.0 eV."], "members": [{"member": "Ag", "r²SCAN+rVV10": 1.37, "PBEsol": 1.32, "rev-vdW-DF2": 1.19}, {"member": "Al", "note": "Its own record lists doubts.", "r²SCAN+rVV10": 1.12, "PBEsol": 1.13, "rev-vdW-DF2": 1.01}, {"member": "Au", "note": "Its flat form's atoms differ in height by 1.0 Å, so that form isn't a level layer. Its own record lists doubts.", "r²SCAN+rVV10": 1.41, "PBEsol": 1.34, "rev-vdW-DF2": 1.23}, {"member": "Co", "note": "Its flat form's atoms differ in height by 1.0 Å, so that form isn't a level layer. Its own record lists doubts.", "r²SCAN+rVV10": 2.06, "PBEsol": 2.36, "rev-vdW-DF2": 2.22}, {"member": "Cu", "note": "Its flat form's atoms differ in height by 1.1 Å, so that form isn't a level layer.", "r²SCAN+rVV10": 1.62, "PBEsol": 1.58, "rev-vdW-DF2": 1.43}, {"member": "Fe", "note": "Its flat form's atoms differ in height by 1.2 Å, so that form isn't a level layer. Its own record lists doubts.", "r²SCAN+rVV10": 2.07, "PBEsol": 2.2, "rev-vdW-DF2": 2.06}, {"member": "Ir", "note": "Its flat form's atoms differ in height by 1.1 Å, so that form isn't a level layer. Its own record lists doubts.", "r²SCAN+rVV10": 3.0, "PBEsol": 3.08, "rev-vdW-DF2": 2.93}, {"member": "Mg", "note": "Its own record lists doubts.", "r²SCAN+rVV10": 0.99, "PBEsol": 0.95, "rev-vdW-DF2": 0.82}, {"member": "Mo", "note": "Its flat form's atoms differ in height by 1.0 Å, so that form isn't a level layer. Its own record lists doubts.", "r²SCAN+rVV10": 2.99, "PBEsol": 2.98, "rev-vdW-DF2": 2.88}, {"member": "Nb", "note": "Its flat form's atoms differ in height by 1.0 Å, so that form isn't a level layer. Its own record lists doubts.", "r²SCAN+rVV10": 2.58, "PBEsol": 2.59, "rev-vdW-DF2": 2.52}, {"member": "Ni", "note": "Its flat form's atoms differ in height by 1.1 Å, so that form isn't a level layer. Its own record lists doubts.", "r²SCAN+rVV10": 1.88, "PBEsol": 1.9, "rev-vdW-DF2": 1.77}, {"member": "Pt", "note": "Its own record lists doubts.", "r²SCAN+rVV10": 2.0, "PBEsol": 2.02, "rev-vdW-DF2": 1.89}, {"member": "Re", "note": "Its flat form's atoms differ in height by 1.1 Å, so that form isn't a level layer. Its own record lists doubts.", "r²SCAN+rVV10": 3.59, "PBEsol": 3.67, "rev-vdW-DF2": 3.53}, {"member": "Rh", "note": "Its flat form's atoms differ in height by 1.0 Å, so that form isn't a level layer.", "r²SCAN+rVV10": 2.33, "PBEsol": 2.46, "rev-vdW-DF2": 2.33}, {"member": "Ru", "note": "Its flat form's atoms differ in height by 1.2 Å, so that form isn't a level layer. Its own record lists doubts.", "r²SCAN+rVV10": 2.92, "PBEsol": 3.1, "rev-vdW-DF2": 2.97}, {"member": "Ta", "note": "Its flat form's atoms differ in height by 1.1 Å, so that form isn't a level layer. Its own record lists doubts.", "r²SCAN+rVV10": 2.96, "PBEsol": 2.88, "rev-vdW-DF2": 2.79}, {"member": "Ti", "r²SCAN+rVV10": 1.92, "PBEsol": 1.93, "rev-vdW-DF2": 1.87}, {"member": "W", "note": "Its flat form's atoms differ in height by 1.1 Å, so that form isn't a level layer. Its own record lists doubts.", "r²SCAN+rVV10": 3.64, "PBEsol": 3.53, "rev-vdW-DF2": 3.38}, {"member": "Zn", "note": "Its own record lists doubts.", "r²SCAN+rVV10": 1.07, "PBEsol": 1.03, "rev-vdW-DF2": 0.78}], "agreement": {"margin": 0.04, "all methods": {"on_each_member's_sign": {"agree": 19, "disagree": 0}, "on_each_pair's_order": {"agree": 159, "disagree": 2, "too_close_to_tell": 10}}, "PBEsol against r²SCAN+rVV10": {"on_each_member's_sign": {"agree": 19, "disagree": 0}, "on_each_pair's_order": {"agree": 161, "disagree": 2, "too_close_to_tell": 8}, "mean_difference": 0.0279, "mean_absolute_difference_as_percent_of_the_mean_size": 3.4, "mean_absolute_difference_in_changes_between_members_as_percent_of_their_mean_size": 11.6}, "rev-vdW-DF2 against r²SCAN+rVV10": {"on_each_member's_sign": {"agree": 19, "disagree": 0}, "on_each_pair's_order": {"agree": 159, "disagree": 2, "too_close_to_tell": 10}, "mean_difference": -0.101, "mean_absolute_difference_as_percent_of_the_mean_size": 5.6, "mean_absolute_difference_in_changes_between_members_as_percent_of_their_mean_size": 12.5}}}]}